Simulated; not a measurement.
{"series": "Adsorption of compounds of W on a free sheet of graphene", "what_changes": "the ligands", "about": "These values are gathered from the members' own records, and the series may have further members that aren't given here. A pair of members is compared in the methods that have both. The methods disagree on it if two put it in opposite orders, each by more than any stated margin, and it's otherwise too close to tell if one is within that margin. Signs are counted likewise. A percentage is null where the mean size is within the margin. Agreement between methods doesn't show that they're right.", "quantities": [{"quantity": "adsorption energy, in eV", "methods_and_checks": ["Plane-wave PAW DFT, with one adsorbate in a periodic slab's cell. A learned potential proposed the poses, r²SCAN+rVV10 relaxed the best, and the other functionals took its lowest structure, which they relaxed again on metals and left as it was elsewhere, so another form may be lower in them. Each value is for the lowest structure found in which the adsorbate stays whole, counted from the clean slab and the free adsorbate, and is negative for binding. A member that reacted in every start, or in effect in its lowest structure, is missing. Reactions weren't searched for and no barrier was calculated, so a member with no remark on a lower product may be only metastable too. Members can also differ in their cell, as each one's coverage shows, and unlike surfaces in their slab's thickness and in how fully they're ended."], "members": [{"member": "WCl5", "note": "0.8 per nm²; no bond to the surface; its class is unchecked against measurements", "r²SCAN+rVV10": -0.52, "rev-vdW-DF2": -0.5, "RPBE-D3": -0.53}, {"member": "WF6", "note": "0.8 per nm²; no bond to the surface; its class is unchecked against measurements", "r²SCAN+rVV10": -0.34, "rev-vdW-DF2": -0.31, "RPBE-D3": -0.35}, {"member": "W(CO)6", "note": "0.8 per nm²; no bond to the surface; its class is unchecked against measurements", "r²SCAN+rVV10": -0.41, "rev-vdW-DF2": -0.36, "RPBE-D3": -0.39}, {"member": "W(NtBu)2(NMe2)2", "note": "0.8 per nm²; no bond to the surface; its class is unchecked against measurements", "r²SCAN+rVV10": -0.81, "rev-vdW-DF2": -0.78, "RPBE-D3": -0.83}], "agreement": {"margin": 0.05, "all methods": {"on_each_member's_sign": {"agree": 4, "disagree": 0}, "on_each_pair's_order": {"agree": 5, "disagree": 0, "too_close_to_tell": 1}}, "rev-vdW-DF2 against r²SCAN+rVV10": {"on_each_member's_sign": {"agree": 4, "disagree": 0}, "on_each_pair's_order": {"agree": 5, "disagree": 0, "too_close_to_tell": 1}, "mean_difference": 0.0325, "mean_absolute_difference_as_percent_of_the_mean_size": 6.3, "mean_absolute_difference_in_changes_between_members_as_percent_of_their_mean_size": 5.9}, "RPBE-D3 against r²SCAN+rVV10": {"on_each_member's_sign": {"agree": 4, "disagree": 0}, "on_each_pair's_order": {"agree": 5, "disagree": 0, "too_close_to_tell": 1}, "mean_difference": -0.005, "mean_absolute_difference_as_percent_of_the_mean_size": 2.9, "mean_absolute_difference_in_changes_between_members_as_percent_of_their_mean_size": 7.9}}}]}